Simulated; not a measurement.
{"series": "Adsorption of the hydrogen halides on Si(100)-(2×1), with one OH and one H on each dimer, and every OH on the same side of the row, beyond DFT", "what_changes": "the halogen", "about": "These values are gathered from the members' own records, and the series may have further members that aren't given here. A pair of members is compared in the methods that have both. The methods disagree on it if two put it in opposite orders, each by more than any stated margin, and it's otherwise too close to tell if one is within that margin. Signs are counted likewise. A percentage is null where the mean size is within the margin. Agreement between methods doesn't show that they're right.", "quantities": [{"quantity": "adsorption energy, in eV", "methods_and_checks": ["Plane-wave PAW DFT, with one adsorbate in a periodic slab's cell. A learned potential proposed the poses, r²SCAN+rVV10 relaxed the best, and the other functionals took its lowest structure, which they relaxed again on metals and left as it was elsewhere, so another form may be lower in them. Each value is for the lowest structure found in which the adsorbate stays whole, counted from the clean slab and the free adsorbate, and is negative for binding. A member that reacted in every start, or in effect in its lowest structure, is missing. Reactions weren't searched for and no barrier was calculated, so a member with no remark on a lower product may be only metastable too. Members can also differ in their cell, as each one's coverage shows, and unlike surfaces in their slab's thickness and in how fully they're ended. The methods beyond DFT are single points on r²SCAN+rVV10's structures. The RPA takes the whole slab and PBEsol's orbitals, and rSE adds renormalised single excitations. A CCSD(T)-corrected value is RPA+rSE's on the slab, or failing that r²SCAN+rVV10's, plus CCSD(T)'s difference from it on a capped cluster."], "members": [{"member": "HF", "note": "0.8 per nm²; hydrogen-bonded; counted from a metastable form of the clean slab; in r²SCAN+rVV10 its class is unchecked against measurements; in CCSD(T) its class is unchecked against measurements", "CCSD(T)-corrected": -0.64, "RPA+rSE": -0.7, "RPA": -0.57, "r²SCAN+rVV10": -0.73, "rev-vdW-DF2": -0.7, "RPBE-D3": -0.61, "HSE06-D3": -0.69, "ωB97M-V": -0.66}, {"member": "HCl", "note": "0.8 per nm²; hydrogen-bonded; counted from a metastable form of the clean slab; in r²SCAN+rVV10 its class is unchecked against measurements; in CCSD(T) its class is unchecked against measurements", "CCSD(T)-corrected": -0.43, "RPA+rSE": -0.47, "RPA": -0.34, "r²SCAN+rVV10": -0.53, "rev-vdW-DF2": -0.52, "RPBE-D3": -0.44, "HSE06-D3": -0.54, "ωB97M-V": -0.46}, {"member": "HBr", "note": "0.8 per nm²; hydrogen-bonded; counted from a metastable form of the clean slab; the search also met a lower product of a reaction, at -0.53 eV in r²SCAN+rVV10; in r²SCAN+rVV10 its class is unchecked against measurements; in CCSD(T) its class is unchecked against measurements", "CCSD(T)-corrected": -0.37, "RPA+rSE": -0.4, "RPA": -0.27, "r²SCAN+rVV10": -0.51, "rev-vdW-DF2": -0.48, "RPBE-D3": -0.42, "HSE06-D3": -0.51, "ωB97M-V": -0.38}], "agreement": {"margin": 0.05, "all methods": {"on_each_member's_sign": {"agree": 3, "disagree": 0}, "on_each_pair's_order": {"agree": 2, "disagree": 0, "too_close_to_tell": 1}}, "RPA+rSE against CCSD(T)-corrected": {"on_each_member's_sign": {"agree": 3, "disagree": 0}, "on_each_pair's_order": {"agree": 3, "disagree": 0}, "mean_difference": -0.0433, "mean_absolute_difference_as_percent_of_the_mean_size": 9.0, "mean_absolute_difference_in_changes_between_members_as_percent_of_their_mean_size": 11.1}, "RPA against CCSD(T)-corrected": {"on_each_member's_sign": {"agree": 3, "disagree": 0}, "on_each_pair's_order": {"agree": 3, "disagree": 0}, "mean_difference": 0.0867, "mean_absolute_difference_as_percent_of_the_mean_size": 18.1, "mean_absolute_difference_in_changes_between_members_as_percent_of_their_mean_size": 11.1}, "r²SCAN+rVV10 against CCSD(T)-corrected": {"on_each_member's_sign": {"agree": 3, "disagree": 0}, "on_each_pair's_order": {"agree": 2, "disagree": 0, "too_close_to_tell": 1}, "mean_difference": -0.11, "mean_absolute_difference_as_percent_of_the_mean_size": 22.9, "mean_absolute_difference_in_changes_between_members_as_percent_of_their_mean_size": 18.5}, "rev-vdW-DF2 against CCSD(T)-corrected": {"on_each_member's_sign": {"agree": 3, "disagree": 0}, "on_each_pair's_order": {"agree": 2, "disagree": 0, "too_close_to_tell": 1}, "mean_difference": -0.0867, "mean_absolute_difference_as_percent_of_the_mean_size": 18.1, "mean_absolute_difference_in_changes_between_members_as_percent_of_their_mean_size": 18.5}, "RPBE-D3 against CCSD(T)-corrected": {"on_each_member's_sign": {"agree": 3, "disagree": 0}, "on_each_pair's_order": {"agree": 2, "disagree": 0, "too_close_to_tell": 1}, "mean_difference": -0.01, "mean_absolute_difference_as_percent_of_the_mean_size": 6.3, "mean_absolute_difference_in_changes_between_members_as_percent_of_their_mean_size": 29.6}, "HSE06-D3 against CCSD(T)-corrected": {"on_each_member's_sign": {"agree": 3, "disagree": 0}, "on_each_pair's_order": {"agree": 2, "disagree": 0, "too_close_to_tell": 1}, "mean_difference": -0.1, "mean_absolute_difference_as_percent_of_the_mean_size": 20.8, "mean_absolute_difference_in_changes_between_members_as_percent_of_their_mean_size": 33.3}, "ωB97M-V against CCSD(T)-corrected": {"on_each_member's_sign": {"agree": 3, "disagree": 0}, "on_each_pair's_order": {"agree": 3, "disagree": 0}, "mean_difference": -0.02, "mean_absolute_difference_as_percent_of_the_mean_size": 4.2, "mean_absolute_difference_in_changes_between_members_as_percent_of_their_mean_size": 7.4}}}]}